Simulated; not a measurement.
{"subject": "Diffusion of Ta along the coincidence interface of Mo(001) with TiN(001)", "series": ["Solutes and the host's own atoms diffusing along the coincidence interface of Mo(001) with TiN(001), in which the moving element changes", "Diffusion of Ta along interfaces of Mo (bcc), in which the liner or cap changes"], "method": "Plane-wave PAW r²SCAN, at a cutoff of 510 eV, with no spin–orbit coupling, zero-point energy, tunnelling or entropy. The periodic cell has 146 sites and one defect, 8.9 Å from its images. Its size is fixed, as are the atoms at its second interface, 15.0 Å away through the Mo and 8.6 Å on the other side. The perfect crystal's cell has 128 sites, and meshes that are about as dense. A learned potential proposed the defect's forms and the hops between them, some of several atoms at once, from 4.5 Å into the Mo, where heights are negative, to 1.0 Å beyond the interface. The guest wasn't tried on the sites of the TiN or inside that, where it may lie lower. An optimiser of ours then relaxed on r²SCAN's forces the forms that might be lowest, and the forms and saddles of the lowest routes, aiming at 0.03 eV/Å, on 5 k-points and with a Gaussian smearing of 0.25 eV. Those runs had no spin. It passed by those of the host's hops that the potential, corrected by the case's DFT results, put about 0.3 eV or more under their route's top. For some lesser hop it found only a path that stays under the route's top, and no saddle. Hops in which atoms pass from site to site in a ring round the cell were left out. Each relaxed hop was traced from end to end, in steps that move no atom by more than about 1 Å, so a short one may have no points but its ends and its top. No frequencies were calculated. Each energy is a single point on 33 k-points, with a search for lower electronic states, extrapolated from a smearing of 0.15 eV. There the program solves a few k-points and interpolates to the rest, and the search's trials take a coarser mesh. The other methods are such single points on r²SCAN's deciding structures, on 33 k-points, scaled to their own volume of Mo: PBEsol (480 eV, lengths × 0.9932) and RPBE (480 eV, lengths × 1.008). Lengths, charges and moments are r²SCAN's. A route is a chain of hops that carries Ta on without end, at least partly along the named direction, and its migration barrier is its highest point over that defect's lowest form. A guest and its vacancy or extra atom travel together, within about half the cell's width, so routes on which they part are left out. Each activation energy counts from the lowest state in its own cell, so where the interface binds the mover it can have a higher one than the crystal and still carry more. An activation energy adds the cost of forming that defect from the lowest state of Ta in the same cell, with the host's atoms taken from or given to the perfect crystal.", "known_errors": "In random cases without a gap, a second search, twice as hard and on another potential, changed the easiest direction's value by 0.03 eV on average (2% of the mean value), and by over 0.1 eV in 4 of 32, and the other direction's by 0.02 eV on average (1% of the mean value), and by over 0.1 eV in 3 of 32. In tests, mostly of metals' grain boundaries, a new search in a cell of about twice the area changed the easiest direction's value by 0.15 eV on average (8% of the mean value), and by over 0.1 eV in 7 of 12, and the other direction's by 0.13 eV on average (6% of the mean value), and by over 0.1 eV in 3 of 11. One ordered boundary or interface at 0 K isn't a real one, which is more disordered and has many routes.", "lab_check": "This sort missed its lab check, of activation energies along wires' interfaces. Differences between liners or caps were off by 0.39 eV, or 128% of their measured size. Real liners and caps are often amorphous, and ours are crystals.", "clean_interface": {"method": "r²SCAN", "surface_cells_of_wire_and_partner": [8, 9], "angle_between_their_shortest_lattice_vectors_deg": 45.0, "wire_strain_percent": 0, "partner_principal_strains_percent": [-0.7, -0.7], "wire_thickness_A": 15.0, "partner_thickness_A": 8.7, "wire_atoms_in_a_full_layer": 8, "wire_atoms_added_at_the_interface": 2, "wires_outer_layers": [{"atoms": 10, "spacing_from_the_partners_first_layer_A": 2.23}], "pairs_across_the_interface": {"Mo-N": {"shortest_A": 2.03, "within_2.7_A": {"pairs_per_nm2": 11.3, "mean_A": 2.19}}, "Mo-Ti": {"shortest_A": 2.56, "within_3.77_A": {"pairs_per_nm2": 46.6, "mean_A": 3.04}}}, "work_of_separation_J_m2": 2.38, "parted_face": "The faces keep the interface's own arrangement or number of atoms, so they aren't both perfect.", "work_of_adhesion_against_a_perfect_face_J_m2": 2.26, "work_of_parting_one_layer_within_the_wire_J_m2": 4.89, "found_by": "learned potentials' searches over translations and the number of the wire's atoms, with the lowest forms relaxed in r²SCAN. The orientation and termination were chosen, and the interface was kept sharp."}, "in_the_perfect_crystal": [{"defect": "Ta on a site", "searched": {"PET-MAD": {"starts": 5, "forms": 1}, "r²SCAN": {"forms": 1}}, "forms": [{"form": "A", "Ta": {"neighbours_A": {"Mo": [2.75, 2.75, 2.75, 2.75, 2.75, 2.75, 2.75, 2.75, 3.15, 3.15, 3.15, 3.15, 3.15, 3.16]}, "next_atom_beyond_those_A": 4.46, "Voronoi_volume_A3": 15.9, "from_the_nearest_Mo_site_A": 0.0, "Bader_charge_e": 0.61}, "over_the_lowest_form_eV": {"r²SCAN": 0.0}}], "lowest_form_over_the_lowest_state_of_Ta_here_eV": {"r²SCAN": 0.0, "PBEsol": 0.0, "RPBE": 0.0}}, {"defect": "Ta in place of Mo, with one Mo vacancy", "searched": {"PET-MAD": {"starts": 25, "forms": 6, "paths": 16}, "r²SCAN": {"forms": 5, "paths": 3, "further_tops_looked_at": 1}}, "forms": [{"form": "A", "Ta": {"neighbours_A": {"Mo": [2.75, 2.75, 2.75, 2.75, 2.75, 2.75, 2.76, 2.77, 3.15, 3.15, 3.15, 3.15, 3.16, 3.16]}, "next_atom_beyond_those_A": 4.46, "Voronoi_volume_A3": 16.0, "from_the_nearest_Mo_site_A": 0.0, "Bader_charge_e": 0.61}, "emptiest_Mo_site_before_it_was_emptied": {"neighbours_A": {"Mo": [2.73, 2.73, 2.73, 2.73, 2.73, 2.73, 2.73, 2.73, 3.15, 3.15, 3.15, 3.15, 3.15, 3.15]}, "next_atom_beyond_those_A": 4.46, "Voronoi_volume_A3": 15.6}, "nearest_atom_to_that_site_now_A": 2.7, "Ta_to_that_A": 5.22, "over_the_lowest_form_eV": {"r²SCAN": 0.0}}, {"form": "B", "Ta": {"neighbours_A": {"Mo": [2.75, 2.75, 2.75, 2.75, 2.75, 2.75, 2.76, 2.76, 3.15, 3.15, 3.15, 3.15, 3.16, 3.16]}, "next_atom_beyond_those_A": 4.45, "Voronoi_volume_A3": 15.9, "from_the_nearest_Mo_site_A": 0.01, "Bader_charge_e": 0.62}, "emptiest_Mo_site_before_it_was_emptied": {"neighbours_A": {"Mo": [2.73, 2.73, 2.73, 2.73, 2.73, 2.73, 2.73, 2.73, 3.15, 3.15, 3.15, 3.15, 3.15, 3.15]}, "next_atom_beyond_those_A": 4.46, "Voronoi_volume_A3": 15.6}, "nearest_atom_to_that_site_now_A": 2.7, "Ta_to_that_A": 4.44, "over_the_lowest_form_eV": {"r²SCAN": 0.01}}, {"form": "C", "Ta": {"neighbours_A": {"Mo": [2.75, 2.75, 2.75, 2.75, 2.75, 2.75, 2.76, 2.76, 3.15, 3.15, 3.15, 3.16, 3.16, 3.16]}, "next_atom_beyond_those_A": 4.45, "Voronoi_volume_A3": 16.0, "from_the_nearest_Mo_site_A": 0.01, "Bader_charge_e": 0.62}, "emptiest_Mo_site_before_it_was_emptied": {"neighbours_A": {"Mo": [2.73, 2.73, 2.73, 2.73, 2.73, 2.73, 2.73, 2.73, 3.15, 3.15, 3.15, 3.15, 3.15, 3.15]}, "next_atom_beyond_those_A": 4.46, "Voronoi_volume_A3": 15.6}, "nearest_atom_to_that_site_now_A": 2.68, "Ta_to_that_A": 5.45, "over_the_lowest_form_eV": {"r²SCAN": 0.05}}, {"form": "D", "Ta": {"neighbours_A": {"Mo": [2.73, 2.73, 2.73, 2.76, 2.77, 2.77, 2.82, 3.1, 3.1, 3.1, 3.19, 3.19, 3.19]}, "next_atom_beyond_those_A": 4.37, "Voronoi_volume_A3": 17.7, "from_the_nearest_Mo_site_A": 0.08, "Bader_charge_e": 0.65}, "emptiest_Mo_site_before_it_was_emptied": {"neighbours_A": {"Mo": [2.73, 2.73, 2.73, 2.73, 2.73, 2.73, 2.73, 2.73, 3.15, 3.15, 3.15, 3.15, 3.15, 3.15]}, "next_atom_beyond_those_A": 4.46, "Voronoi_volume_A3": 15.6}, "nearest_atom_to_that_site_now_A": 2.65, "Ta_to_that_A": 2.65, "over_the_lowest_form_eV": {"r²SCAN": 0.06}}], "lowest_form_over_the_lowest_state_of_Ta_here_eV": {"r²SCAN": 3.06, "PBEsol": 2.98, "RPBE": 2.76}, "main_hops": [{"hop": 1, "between_forms": ["D", "D"], "atoms_that_move_A": [["Ta", 2.56]], "Ta_at_the_top": {"neighbours_A": {"Mo": [2.7, 2.7, 2.7, 2.7, 2.7, 2.7]}, "next_atom_beyond_those_A": 3.39, "Voronoi_volume_A3": 19.8, "Bader_charge_e": 0.66}, "top_over_its_two_ends_eV": {"r²SCAN": [1.34, 1.34]}, "top_over_the_lowest_form_eV": {"r²SCAN": 1.4}}, {"hop": 2, "between_forms": ["B", "D"], "atoms_that_move_A": [["Mo", 2.68]], "Mo_at_the_top": {"neighbours_A": {"Mo": [2.65, 2.66, 2.66, 2.7, 2.71, 2.71]}, "next_atom_beyond_those_A": 3.19, "Voronoi_volume_A3": 19.3, "Bader_charge_e": 0.11}, "top_over_its_two_ends_eV": {"r²SCAN": [1.41, 1.37]}, "top_over_the_lowest_form_eV": {"r²SCAN": 1.42}}], "lowest_route_in_any_direction": {"hops_in_a_repeat": 7, "repeat_A": 2.74, "highest_hop": 2, "migration_barrier_eV": {"r²SCAN": 1.42, "PBEsol": 1.32, "RPBE": 1.26}}}, {"defect": "Ta as an interstitial, or on a site beside an interstitial Mo atom", "not_calculated": "The learned potential put this defect's forms, and any routes that it found, over 1 eV above another's."}], "at_the_interface": [{"defect": "Ta on a site", "searched": {"PET-MAD": {"starts": 29, "forms": 15}, "r²SCAN": {"forms": 1}}, "forms": [{"form": "A", "Ta": {"height_A": -1.24, "neighbours_A": {"N": [2.32]}, "next_atom_beyond_those_A": 2.81, "Voronoi_volume_A3": 18.0, "from_the_nearest_Mo_site_A": 0.04, "Bader_charge_e": 0.92}, "over_the_lowest_form_eV": {"r²SCAN": 0.0}}], "lowest_form_over_the_lowest_state_of_Ta_here_eV": {"r²SCAN": 0.0, "PBEsol": 0.0, "RPBE": 0.0}}, {"defect": "Ta in place of Mo, with one Mo vacancy", "searched": {"PET-MAD": {"starts": 197, "forms": 205, "paths": 492}, "r²SCAN": {"forms": 31, "paths": 24, "further_tops_looked_at": 27}}, "forms": [{"form": "A", "Ta": {"height_A": -1.23, "neighbours_A": {"N": [2.3]}, "next_atom_beyond_those_A": 2.81, "Voronoi_volume_A3": 18.0, "from_the_nearest_Mo_site_A": 0.05, "Bader_charge_e": 0.91}, "emptiest_Mo_site_before_it_was_emptied": {"height_A": -1.83, "neighbours_A": {"Ti": [2.56], "Mo": [2.6, 2.61, 2.61, 2.61, 2.74, 2.86, 2.86, 2.86, 2.86]}, "next_atom_beyond_those_A": 3.54, "Voronoi_volume_A3": 15.3}, "nearest_atom_to_that_site_now_A": 2.48, "Ta_to_that_A": 6.32, "over_the_lowest_form_eV": {"r²SCAN": 0.0}}, {"form": "B", "Ta": {"height_A": -1.22, "neighbours_A": {"N": [2.69, 2.76], "Mo": [2.77, 2.8, 2.84, 2.85, 3.03, 3.04, 3.06, 3.06, 3.24], "Ti": [2.81, 2.82]}, "next_atom_beyond_those_A": 3.95, "Voronoi_volume_A3": 17.0, "from_the_nearest_Mo_site_A": 1.32, "Bader_charge_e": 0.45}, "emptiest_Mo_site_before_it_was_emptied": {"height_A": -0.82, "neighbours_A": {"N": [2.03]}, "next_atom_beyond_those_A": 2.51, "Voronoi_volume_A3": 15.1}, "nearest_atom_to_that_site_now_A": 1.4, "Ta_to_that_A": 1.4, "over_the_lowest_form_eV": {"r²SCAN": 0.87}}, {"form": "C", "Ta": {"height_A": -0.85, "neighbours_A": {"N": [2.05]}, "next_atom_beyond_those_A": 2.53, "Voronoi_volume_A3": 15.5, "from_the_nearest_Mo_site_A": 0.05, "Bader_charge_e": 0.54}, "emptiest_Mo_site_before_it_was_emptied": {"height_A": -1.19, "neighbours_A": {"N": [2.3], "Mo": [2.6, 2.61, 2.67, 2.67, 2.86], "Ti": [2.78]}, "next_atom_beyond_those_A": 3.15, "Voronoi_volume_A3": 16.3}, "nearest_atom_to_that_site_now_A": 2.44, "Ta_to_that_A": 4.13, "over_the_lowest_form_eV": {"r²SCAN": 2.0}}], "lowest_form_over_the_lowest_state_of_Ta_here_eV": {"r²SCAN": 0.42, "PBEsol": 0.47, "RPBE": 0.36}, "main_hops": [{"hop": 1, "between_forms": ["C", "one that isn't listed"], "atoms_that_move_A": [["Mo", 2.54]], "Mo_at_the_top": {"height_A": -1.38, "neighbours_A": {"Mo": [2.41, 2.43, 2.92, 2.95], "N": [2.61], "Ti": [2.67]}, "next_atom_beyond_those_A": 3.16, "Voronoi_volume_A3": 18.0, "Bader_charge_e": -0.06}, "top_over_the_lowest_form_eV": {"r²SCAN": 2.31}}, {"hop": 2, "between_forms": ["one that isn't listed", "one that isn't listed"], "atoms_that_move_A": [["Mo", 2.28], ["Ta", 0.95]], "Ta_at_the_top": {"height_A": -0.94, "neighbours_A": {"N": [2.11]}, "next_atom_beyond_those_A": 2.54, "Voronoi_volume_A3": 16.2, "Bader_charge_e": 0.56}, "top_over_the_lowest_form_eV": {"r²SCAN": 2.32}}, {"hop": 3, "between_forms": ["one that isn't listed", "one that isn't listed"], "atoms_that_move_A": [["Mo", 2.53]], "Mo_at_the_top": {"height_A": -1.38, "neighbours_A": {"Mo": [2.41, 2.43], "N": [2.63], "Ti": [2.67]}, "next_atom_beyond_those_A": 2.95, "Voronoi_volume_A3": 18.2, "Bader_charge_e": -0.06}, "top_over_the_lowest_form_eV": {"r²SCAN": 2.34}}, {"hop": 4, "between_forms": ["C", "B"], "atoms_that_move_A": [["Mo", 2.42], ["Ta", 1.37]], "Ta_at_the_top": {"height_A": -0.94, "neighbours_A": {"N": [2.1]}, "next_atom_beyond_those_A": 2.54, "Voronoi_volume_A3": 16.2, "Bader_charge_e": 0.58}, "top_over_its_two_ends_eV": {"r²SCAN": [0.34, 1.46]}, "top_over_the_lowest_form_eV": {"r²SCAN": 2.34}}], "lowest_route_along_[010]": {"hops_in_a_repeat": 24, "repeat_A": {"[010]": 6.3, "[-100]": 6.3}, "highest_hop": 4, "migration_barrier_eV": {"r²SCAN": 2.34, "PBEsol": 2.36, "RPBE": 2.21}}, "lowest_route_along_[-100]": {"hops_in_a_repeat": 24, "repeat_A": {"[010]": 6.3, "[-100]": 6.3}, "highest_hop": 4, "migration_barrier_eV": {"r²SCAN": 2.34, "PBEsol": 2.36, "RPBE": 2.21}}}, {"defect": "Ta as an interstitial, or on a site beside an interstitial Mo atom", "searched": {"PET-MAD": {"starts": 258, "forms": 135, "paths": 930}, "r²SCAN": {"forms": 28, "paths": 16, "further_tops_looked_at": 16}}, "forms": [{"form": "A", "Ta": {"height_A": -1.16, "neighbours_A": {"N": [2.28]}, "next_atom_beyond_those_A": 2.81, "Voronoi_volume_A3": 17.9, "from_the_nearest_Mo_site_A": 0.26, "Bader_charge_e": 0.93}, "Mo_atom_farthest_off_a_site": {"height_A": -1.97, "neighbours_A": {"Mo": [2.35, 2.45, 2.45, 2.59, 2.59, 2.81, 2.84, 2.84], "Ta": [2.83], "Ti": [3.06]}, "next_atom_beyond_those_A": 3.73, "Voronoi_volume_A3": 14.0, "from_the_nearest_Mo_site_A": 1.29}, "Ta_to_that_A": 2.83, "host_atoms_well_off_their_sites": 2, "over_the_lowest_form_eV": {"r²SCAN": 0.0}}, {"form": "B", "Ta": {"height_A": -1.16, "neighbours_A": {"N": [2.28]}, "next_atom_beyond_those_A": 2.81, "Voronoi_volume_A3": 17.9, "from_the_nearest_Mo_site_A": 0.26, "Bader_charge_e": 0.93}, "Mo_atom_farthest_off_a_site": {"height_A": -1.96, "neighbours_A": {"Mo": [2.35, 2.45, 2.45, 2.59, 2.59, 2.81, 2.84, 2.85], "Ta": [2.82], "Ti": [3.06]}, "next_atom_beyond_those_A": 3.72, "Voronoi_volume_A3": 14.0, "from_the_nearest_Mo_site_A": 1.3}, "Ta_to_that_A": 2.82, "host_atoms_well_off_their_sites": 2, "over_the_lowest_form_eV": {"r²SCAN": 0.01}}, {"form": "C", "Ta": {"height_A": -1.04, "neighbours_A": {"N": [2.19]}, "next_atom_beyond_those_A": 2.73, "Voronoi_volume_A3": 17.3, "from_the_nearest_Mo_site_A": 0.24, "Bader_charge_e": 0.77}, "Mo_atom_farthest_off_a_site": {"height_A": -2.35, "neighbours_A": {"Mo": [2.48, 2.54, 2.57, 2.59, 2.7, 2.78, 2.78, 2.96, 3.13]}, "next_atom_beyond_those_A": 3.2, "Voronoi_volume_A3": 15.8, "from_the_nearest_Mo_site_A": 1.57}, "Ta_to_that_A": 6.07, "host_atoms_well_off_their_sites": 2, "over_the_lowest_form_eV": {"r²SCAN": 0.04}}, {"form": "D", "Ta": {"height_A": -0.78, "neighbours_A": {"N": [2.06], "Mo": [2.45, 2.62, 2.81], "Ti": [2.72]}, "next_atom_beyond_those_A": 2.82, "Voronoi_volume_A3": 15.2, "from_the_nearest_Mo_site_A": 0.97, "Bader_charge_e": 0.55}, "Mo_atom_farthest_off_a_site": {"height_A": -2.03, "neighbours_A": {"Mo": [2.44, 2.44, 2.62, 2.62, 2.68, 2.78, 2.96, 2.97], "Ta": [2.45], "Ti": [3.11]}, "next_atom_beyond_those_A": 3.57, "Voronoi_volume_A3": 14.3, "from_the_nearest_Mo_site_A": 1.49}, "Ta_to_that_A": 2.45, "host_atoms_well_off_their_sites": 1, "over_the_lowest_form_eV": {"r²SCAN": 1.06}}, {"form": "E", "Ta": {"height_A": -0.59, "neighbours_A": {"N": [2.12, 2.48], "Mo": [2.46, 2.58, 2.71, 2.78], "Ti": [2.47, 2.67]}, "next_atom_beyond_those_A": 2.88, "Voronoi_volume_A3": 14.1, "from_the_nearest_Mo_site_A": 1.71, "Bader_charge_e": 0.61}, "host_atoms_well_off_their_sites": 1, "over_the_lowest_form_eV": {"r²SCAN": 1.55}}], "lowest_form_over_the_lowest_state_of_Ta_here_eV": {"r²SCAN": 2.15, "PBEsol": 2.0, "RPBE": 2.01}, "main_hops": [{"hop": 1, "between_forms": ["D", "E"], "atoms_that_move_A": [["Ta", 1.05], ["Mo", 0.9]], "Ta_at_the_top": {"height_A": -0.59, "neighbours_A": {"N": [2.12, 2.48], "Mo": [2.46, 2.58, 2.71, 2.78], "Ti": [2.47, 2.67]}, "next_atom_beyond_those_A": 2.88, "Voronoi_volume_A3": 14.1, "Bader_charge_e": 0.61}, "top": "Its higher end, as no barrier was found between the two.", "top_over_its_two_ends_eV": {"r²SCAN": [0.49, 0.0]}, "top_over_the_lowest_form_eV": {"r²SCAN": 1.55}}, {"hop": 2, "between_forms": ["one that isn't listed", "one that isn't listed"], "atoms_that_move_A": [["Mo", 1.45]], "Mo_at_the_top": {"height_A": -2.96, "neighbours_A": {"Mo": [2.39, 2.61, 2.7, 2.73, 2.81, 2.95, 2.99, 3.08], "Ta": [2.61]}, "next_atom_beyond_those_A": 3.33, "Voronoi_volume_A3": 16.6, "Bader_charge_e": -0.12}, "top_over_the_lowest_form_eV": {"r²SCAN": 1.58}}, {"hop": 3, "between_forms": ["E", "E"], "atoms_that_move_A": [["Ta", 0.78]], "Ta_at_the_top": {"height_A": -0.52, "neighbours_A": {"N": [2.23, 2.24], "Ti": [2.42, 2.64], "Mo": [2.46, 2.67, 2.68, 2.75]}, "next_atom_beyond_those_A": 2.96, "Voronoi_volume_A3": 13.6, "Bader_charge_e": 0.65}, "top_over_its_two_ends_eV": {"r²SCAN": [0.05, 0.05]}, "top_over_the_lowest_form_eV": {"r²SCAN": 1.6}}], "lowest_route_along_[010]": {"hops_in_a_repeat": 35, "repeat_A": {"[010]": 6.3, "[-100]": 6.3}, "highest_hop": 3, "migration_barrier_eV": {"r²SCAN": 1.6, "PBEsol": 1.83, "RPBE": 1.57}}, "lowest_route_along_[-100]": {"hops_in_a_repeat": 35, "repeat_A": {"[010]": 6.3, "[-100]": 6.3}, "highest_hop": 3, "migration_barrier_eV": {"r²SCAN": 1.6, "PBEsol": 1.83, "RPBE": 1.57}}}], "result": {"in the perfect crystal": {"carried_in_r²SCAN_by": "Ta in place of Mo, with one Mo vacancy", "activation_energy_eV": {"r²SCAN": 4.49, "PBEsol": 4.3, "RPBE": 4.02}}, "along [010]": {"carried_in_r²SCAN_by": "Ta in place of Mo, with one Mo vacancy", "activation_energy_eV": {"r²SCAN": 2.76, "PBEsol": 2.82, "RPBE": 2.58}}, "along [-100]": {"carried_in_r²SCAN_by": "Ta in place of Mo, with one Mo vacancy", "activation_energy_eV": {"r²SCAN": 2.76, "PBEsol": 2.82, "RPBE": 2.58}}, "segregation_energy_eV_negative_if_bound": {"r²SCAN": -0.36, "PBEsol": -0.4, "RPBE": -0.36}, "easiest_top_over_the_lowest_state_in_the_perfect_crystal_eV": {"r²SCAN": 2.4, "PBEsol": 2.42, "RPBE": 2.22}, "easiest_direction_less_the_perfect_crystal_eV": {"r²SCAN": -1.73, "PBEsol": -1.48, "RPBE": -1.45}, "agreement": "The methods agree on the sign. In r²SCAN, PBEsol and RPBE the activation energy is lower along the interface. They span 0.28 eV, or 16% of the largest.", "with_the_segregation_energy_counted": {"about": "That difference plus the segregation energy is the change in the activation energy of the flux of Ta, while it's dilute and in equilibrium with the perfect crystal. A strongly bound one soon fills its sites, and then gains less.", "easiest_direction_less_the_perfect_crystal_eV": {"r²SCAN": -2.08, "PBEsol": -1.88, "RPBE": -1.8}, "agreement": "The methods agree on the sign. In r²SCAN, PBEsol and RPBE that flux has a lower activation energy along the interface. They span 0.28 eV, or 13% of the largest."}, "log10_rates": {"about": "The common logarithm of (kT/h) exp(−E/kT), per second, with that activation energy as E. The prefactor is assumed, and entropies and correlation are left out, so it may be off by a few powers of ten.", "at_100_C": {"easiest direction": {"r²SCAN": -24.4, "PBEsol": -25.2, "RPBE": -22.0, "spread": 3.2}, "perfect crystal": {"r²SCAN": -47.8, "PBEsol": -45.2, "RPBE": -41.4, "spread": 6.4}}, "at_400_C": {"easiest direction": {"r²SCAN": -7.5, "PBEsol": -8.0, "RPBE": -6.2, "spread": 1.8}, "perfect crystal": {"r²SCAN": -20.5, "PBEsol": -19.0, "RPBE": -17.0, "spread": 3.5}}}}, "structures": {"of": "Ta in place of Mo, with one Mo vacancy, at the interface, relaxed in r²SCAN", "cell_A": [[6.3013, 6.3013, 0.0], [-6.3013, 6.3013, 0.0], [-0.3913, -0.3913, 23.6406]], "interface_at_z_A": 11.82, "symbols": "Ti N Ti N Ti N Ti N Ti N Ti N Ti N Ti N Ti N Mo Mo Mo Mo Mo Mo Mo Mo Ti N Ti N Ti N Ti N Ti N Ti N Ti N Ti N Ti N Ti N Ti N Ti N Ti N Ti N Ti N Ti N Ti N Ti N Ti N Ti N Ti N Ti N Ti N Ti N Ti N Ti N Ti N Mo Mo Mo Mo Mo Mo Mo Mo Mo Mo Mo Mo Mo Mo Mo Mo Mo Mo Mo Mo Mo Mo Mo Mo Mo Mo Mo Mo Mo Mo Mo Mo Mo Mo Mo Mo Mo Mo Mo Mo Mo Mo Mo Mo Mo Mo Mo Mo Mo Mo Mo Mo Mo Mo Mo Mo Mo Mo Mo Mo Mo Mo Mo Mo Ta", "lowest_form_A": [[6.43, -4.07, 19.22], [6.33, -6.25, 19.46], [2.11, 0.07, 19.35], [2.19, -2.01, 19.34], [4.27, -2.09, 19.35], [4.25, -4.17, 19.46], [10.57, 0.07, 19.35], [10.54, -2.02, 19.36], [6.41, 4.2, 19.25], [6.34, 2.15, 19.35], [8.4, 2.21, 19.25], [8.48, 0.04, 19.36], [8.42, -2.08, 19.26], [2.19, 2.15, 19.35], [4.27, 2.18, 19.27], [4.27, 0.07, 19.15], [6.38, 0.07, 19.27], [6.35, -2.0, 19.35], [5.86, 5.15, 21.56], [5.78, -4.72, 21.58], [9.35, 1.66, 21.56], [2.71, -1.48, 21.5], [2.71, 1.81, 21.5], [9.28, -1.22, 21.51], [6.01, -1.49, 21.5], [6.02, 1.83, 21.51], [6.36, 2.16, 12.82], [6.36, 0.04, 12.75], [8.4, 0.12, 12.97], [8.46, -2.04, 13.03], [4.32, 4.2, 12.97], [4.24, 2.16, 12.75], [4.32, 0.12, 12.96], [4.25, -2.04, 13.02], [6.36, -2.09, 12.98], [6.36, -4.14, 12.9], [8.41, -4.14, 12.99], [2.16, 0.05, 13.02], [2.1, -2.1, 12.98], [8.48, 2.16, 12.77], [4.3, -4.14, 12.98], [10.55, 0.06, 13.03], [6.36, -6.2, 12.98], [6.36, 4.28, 12.77], [6.36, 0.07, 15.01], [6.36, -2.03, 15.07], [8.46, -2.04, 15.06], [2.16, 2.16, 15.07], [4.27, 2.16, 15.01], [4.26, 0.06, 15.03], [4.25, -2.04, 15.04], [4.25, -4.14, 15.08], [6.36, -4.14, 15.11], [0.06, 0.05, 15.09], [2.16, 0.05, 15.04], [2.16, -2.04, 15.06], [8.45, 2.16, 15.04], [8.46, 0.06, 15.06], [10.56, 0.06, 15.06], [10.56, -2.04, 15.06], [6.36, 4.25, 15.04], [6.36, 2.16, 14.96], [6.34, -2.02, 17.2], [6.36, -4.14, 17.19], [2.18, 2.14, 17.2], [2.15, 0.06, 17.2], [4.25, 0.05, 17.19], [4.26, -2.05, 17.2], [4.25, -4.16, 17.25], [10.56, 0.06, 17.22], [6.34, -6.24, 17.25], [6.36, 4.26, 17.17], [2.17, -2.02, 17.19], [8.46, 2.16, 17.17], [8.49, 0.06, 17.21], [8.46, -2.04, 17.18], [10.56, -2.01, 17.21], [4.26, 2.17, 17.16], [6.35, 2.15, 17.16], [6.36, 0.06, 17.16], [1.26, 0.19, 23.03], [7.54, -2.96, 23.0], [4.39, -2.94, 23.03], [4.39, 0.19, 22.95], [4.39, 3.32, 23.0], [10.68, 0.19, 23.18], [7.52, 0.2, 22.99], [7.53, 3.33, 23.0], [3.22, 2.16, 0.98], [9.5, -1.0, 1.0], [6.36, -0.98, 0.98], [6.35, 2.15, 0.99], [6.36, 5.3, 1.0], [6.37, -4.13, 1.0], [9.49, 2.17, 1.01], [3.21, -0.99, 1.0], [4.78, 3.73, 2.54], [11.08, 0.58, 2.59], [7.92, 0.58, 2.54], [7.93, 3.73, 2.55], [1.64, 0.58, 2.54], [7.93, -2.57, 2.53], [4.78, -2.56, 2.54], [4.78, 0.58, 2.52], [9.5, 2.16, 4.16], [3.21, -0.99, 4.18], [6.36, 5.3, 4.16], [6.36, -4.14, 4.14], [6.36, -0.98, 4.15], [6.36, 2.16, 4.18], [3.21, 2.16, 4.15], [9.51, -1.0, 4.18], [4.77, -2.56, 5.69], [4.78, 0.59, 5.72], [1.64, 0.57, 5.69], [7.94, -2.56, 5.69], [7.93, 0.59, 5.73], [7.93, 3.73, 5.73], [4.78, 3.73, 5.73], [11.07, 0.57, 5.7], [6.36, -0.94, 7.31], [6.36, 2.16, 7.35], [3.26, 2.16, 7.3], [9.51, -0.99, 7.36], [9.46, 2.16, 7.3], [3.21, -0.99, 7.36], [6.36, 5.26, 7.31], [6.36, -4.14, 7.22], [7.95, 0.56, 8.93], [7.95, 3.75, 8.93], [4.76, 3.75, 8.94], [11.16, 0.66, 8.73], [4.87, -2.65, 8.72], [4.76, 0.56, 8.93], [1.55, 0.67, 8.72], [7.85, -2.65, 8.72], [9.14, 2.16, 10.62], [2.28, -0.07, 11.0], [6.36, 4.95, 10.62], [6.36, -0.63, 10.62], [3.56, 2.16, 10.62], [10.43, -0.07, 11.01], [4.12, -1.92, 11.0], [8.59, -1.91, 11.0], [6.36, -4.15, 10.59]], "top_of_the_easiest_route_A": [[6.43, -4.07, 19.22], [6.33, -6.25, 19.46], [2.11, 0.07, 19.35], [2.19, -2.01, 19.34], [4.27, -2.09, 19.35], [4.25, -4.17, 19.46], [10.57, 0.07, 19.35], [10.54, -2.02, 19.36], [6.41, 4.2, 19.25], [6.34, 2.15, 19.35], [8.4, 2.21, 19.25], [8.48, 0.04, 19.36], [8.42, -2.08, 19.26], [2.19, 2.15, 19.35], [4.27, 2.18, 19.27], [4.27, 0.07, 19.15], [6.38, 0.07, 19.27], [6.35, -2.0, 19.35], [5.86, 5.15, 21.56], [5.78, -4.72, 21.58], [9.35, 1.66, 21.56], [2.71, -1.48, 21.5], [2.71, 1.81, 21.5], [9.28, -1.22, 21.51], [6.01, -1.49, 21.5], [6.02, 1.83, 21.51], [6.42, 2.23, 12.85], [6.4, 0.12, 12.97], [8.4, 0.17, 12.97], [8.48, -2.01, 12.99], [4.29, 4.2, 12.97], [4.26, 2.18, 12.8], [4.39, 0.17, 12.98], [4.36, -2.01, 13.01], [6.44, -2.03, 13.04], [6.41, -4.14, 12.9], [8.45, -4.15, 12.93], [2.22, 0.05, 12.95], [2.24, -2.08, 12.97], [8.54, 2.21, 12.82], [4.35, -4.1, 12.93], [10.58, 0.08, 13.02], [6.4, -6.21, 12.96], [6.39, 4.3, 12.86], [6.39, 0.1, 15.08], [6.39, -2.02, 15.09], [8.48, -2.02, 15.04], [2.19, 2.17, 15.05], [4.29, 2.18, 15.04], [4.29, 0.08, 15.04], [4.3, -2.02, 15.04], [4.29, -4.12, 15.07], [6.39, -4.14, 15.1], [0.09, 0.06, 15.07], [2.18, 0.07, 15.01], [2.2, -2.02, 15.05], [8.49, 2.19, 15.06], [8.49, 0.09, 15.07], [10.59, 0.08, 15.04], [10.58, -2.02, 15.05], [6.39, 4.28, 15.04], [6.39, 2.19, 15.02], [6.36, -2.01, 17.19], [6.37, -4.14, 17.18], [2.19, 2.15, 17.2], [2.16, 0.07, 17.2], [4.26, 0.06, 17.19], [4.27, -2.04, 17.2], [4.27, -4.15, 17.25], [10.58, 0.07, 17.22], [6.36, -6.24, 17.24], [6.37, 4.27, 17.17], [2.19, -2.01, 17.19], [8.48, 2.17, 17.18], [8.51, 0.07, 17.21], [8.48, -2.03, 17.18], [10.57, -2.0, 17.2], [4.27, 2.18, 17.18], [6.36, 2.16, 17.18], [6.38, 0.07, 17.2], [1.24, 0.18, 23.03], [7.52, -2.97, 23.0], [4.37, -2.95, 23.03], [4.37, 0.18, 22.95], [4.37, 3.31, 23.0], [10.66, 0.17, 23.18], [7.5, 0.18, 22.99], [7.51, 3.32, 23.0], [3.18, 2.13, 0.98], [9.45, -1.03, 0.99], [6.31, -1.0, 0.98], [6.3, 2.12, 0.98], [6.32, 5.27, 1.0], [6.33, -4.16, 1.0], [9.45, 2.14, 1.0], [3.17, -1.01, 0.98], [4.72, 3.69, 2.54], [11.02, 0.54, 2.58], [7.86, 0.54, 2.54], [7.87, 3.69, 2.54], [1.58, 0.54, 2.54], [7.87, -2.6, 2.53], [4.72, -2.6, 2.54], [4.72, 0.55, 2.52], [9.42, 2.11, 4.14], [3.12, -1.04, 4.14], [6.27, 5.25, 4.14], [6.28, -4.19, 4.12], [6.28, -1.04, 4.14], [6.28, 2.1, 4.15], [3.14, 2.11, 4.15], [9.42, -1.05, 4.15], [4.67, -2.62, 5.67], [4.68, 0.52, 5.71], [1.54, 0.52, 5.67], [7.84, -2.62, 5.69], [7.83, 0.51, 5.74], [7.83, 3.67, 5.7], [4.68, 3.68, 5.72], [10.97, 0.51, 5.7], [6.21, -1.05, 7.3], [6.24, 2.06, 7.3], [3.13, 2.1, 7.31], [9.38, -1.06, 7.33], [9.34, 2.07, 7.28], [3.06, -1.05, 7.29], [6.24, 5.19, 7.28], [6.24, -4.21, 7.2], [7.92, 0.36, 9.01], [7.8, 3.65, 8.83], [4.62, 3.73, 8.92], [11.1, 0.62, 8.75], [4.55, -2.75, 8.77], [4.61, 0.37, 8.9], [1.41, 0.61, 8.71], [7.66, -2.74, 8.78], [9.19, 2.28, 10.56], [6.33, 4.78, 10.69], [6.33, -4.28, 10.6], [6.24, 1.84, 10.12], [3.4, 2.16, 10.49], [10.39, -0.08, 11.01], [4.78, -1.76, 10.94], [8.51, -1.84, 10.92], [2.38, -0.29, 10.88]]}, "run_times": ["search for forms and paths on the learned potential PET-MAD, 41 runs (127 to 147 atoms): 2 to 3,267 s each on 8 vCPUs (AMD EPYC, AMD EPYC 9755, Intel Xeon).", "search for forms and paths on the learned potential PET-MAD, 4 runs (145 to 147 atoms): 34 to 7,314 s each on 16 vCPUs (AMD EPYC, AMD EPYC 9755).", "force constants on the learned potential PET-MAD, from which DFT's optimiser starts, 29 runs (145 to 147 atoms): 42 to 501 s each on 8 vCPUs (AMD EPYC, AMD EPYC 9755, Intel Xeon).", "r²SCAN relaxations of forms, paths and saddles in the DFT code, 42 runs (145 to 147 atoms): 12 to 628 s each on one H100.", "r²SCAN single point, with a search for lower electronic states, in the DFT code, 22 runs (127 to 147 atoms): 36 to 63 s each on one H100.", "PBEsol stresses of the perfect crystal, for its lattice, in the DFT code (1 atoms): 5 s on 16 vCPUs (AMD EPYC).", "PBEsol single point, with a search for lower electronic states, in the DFT code, 11 runs (127 to 147 atoms): 26 to 36 s each on one H100.", "RPBE stresses of the perfect crystal, for its lattice, in the DFT code (1 atoms): 4 s on 16 vCPUs (AMD EPYC).", "RPBE single point, with a search for lower electronic states, in the DFT code, 11 runs (127 to 147 atoms): 19 to 32 s each on one H100.", "PBEsol single point, with a search for lower electronic states, in the DFT code, 3 runs (128 to 147 atoms): 217 to 1,241 s each on 16 vCPUs (AMD EPYC, Intel Xeon, Intel Xeon Platinum 8375C).", "RPBE single point, with a search for lower electronic states, in the DFT code, 3 runs (128 to 147 atoms): 160 to 704 s each on 16 vCPUs (AMD EPYC, Intel Xeon 6975P-C).", "r²SCAN single point, with a search for lower electronic states, in the DFT code (146 atoms): 46 s on one H200.", "PBEsol single point, with a search for lower electronic states, in the DFT code (146 atoms): 37 s on one H200.", "RPBE single point, with a search for lower electronic states, in the DFT code (146 atoms): 33 s on one H200.", "r²SCAN relaxations of forms, paths and saddles in the DFT code, 8 runs (127 to 128 atoms): 245 to 2,173 s each on 8 vCPUs (AMD EPYC, AMD EPYC 9755, Intel Xeon 6975P-C).", "r²SCAN relaxations of forms, paths and saddles in the DFT code, in which at least one calculation stopped for want of memory: 2,122 s on 8 vCPUs (Intel Xeon Platinum 8488C).", "r²SCAN relaxations of forms, paths and saddles in the DFT code (127 atoms): 621 s on 16 vCPUs (Intel Xeon 6975P-C).", "r²SCAN single point, with a search for lower electronic states, in the DFT code (128 atoms): 387 s on 16 vCPUs (AMD EPYC)."]}